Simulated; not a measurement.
{"material": "Immm V₃B₄(001) on Pm-3m SrTiO₃(100)", "family": "metals on semiconductors and insulators", "design": {"substrate": "SrTiO3", "film": "V3B4", "fit": 1}, "method": "One abrupt interface between two stoichiometric slabs in vacuum, at 0 K, with the film strained to the substrate. Indices are on the axes of each space group's standard setting. Each crystal was relaxed beforehand in r²SCAN+rVV10 in VASP. The learned potential PET-MAD ranked its faces and endings, and with D3 chose the arrangement, and but for magnetic metals and some other magnets set the film's thinning and inner displacements and each slab's far face, which DFT holds as they are. r²SCAN+rVV10 in our DFT code (PAW, 480 eV, dipole correction) relaxed up to 6 Å on each side of the interface, and the same atoms of each slab alone, for up to three pairs of endings. The values are those of the pair with the highest work of separation less the cost of its two cuts, which is the potential's less what the bare slabs gain in DFT. Band edges are those of the unstrained bulk crystals in HSE06, plus any spin–orbit shift from r²SCAN in VASP, lined up by the atoms' potentials in each slab's middle, and followed to the interface along any field there.", "check_against_measurements": {"summary": "The barriers were compared with published measurements on 249 pairs, whatever face was measured and with a pair's two barriers related by its measured gap, and were 0.45 eV off for electrons and 0.53 for holes (root mean square), with the largest misses on wide gaps. Their differences between two substrates under one metal beat predicting none, though for electrons only narrowly without the gaps of over 5 eV, but those between two metals on one substrate didn't: they were 0.44 eV off against 0.38, though 70% of those measured at 0.2 eV or more had the right sign. The works were compared with those of 62 pairs, mostly from liquid drops on ceramics or glass and then raised by 28% (the median by which the solid metals' calculated surface energies exceed their liquids' measured surface tensions), and were 0.76 J/m² too high on average, most of all on nitrides, SiC and diamond, and their differences were worse than predicting none (1.04 against 0.54 J/m²). The dipole is unchecked. Where two metals' barriers were calculated to differ by 0.65 eV or more, the measured difference was typically a third of that, so a ranking of metals is the calculation's, and may not hold in real contacts. The 25 electron barriers that were calculated at 0.6 eV or less, with 1.5 eV or more for holes, were 0.5 eV too low on average. About a fifth of the library was added after this comparison: most of its magnets, ordered alloys and semimetals, every crystal of over 24 atoms, and those with Pr, Nd or a noble gas. Eleven electron barriers with those metals, seven of them Cr's, were then 0.77 eV off, or 0.43 without Cr on BN, which was 2.2 eV too low. Three more were stopped unfinished.", "properties": {"electron barrier": {"bar": "missed, with an error in a change of substrate of 0.63 eV, against a bar of 0.40 and 1.31 for predicting no change", "least_change_taken_as_resolved": "0.65 eV"}, "hole barrier": {"bar": "missed, with an error in a change of substrate of 0.80 eV, against a bar of 0.40 and 1.71 for predicting no change", "least_change_taken_as_resolved": "0.8 eV"}}, "failed": {"a barrier's change between two metals on one substrate": "an error of 0.44 eV, against a bar of 0.40 and 0.38 for predicting no change", "work of separation": "an error in a change of 1.04 J/m², against a bar of 0.45 and 0.54 for predicting no change"}}, "warnings": ["Nothing tests whether the two crystals would react, or whether this interface could be grown. Other faces, endings or oxygen contents can give very different values."], "caution": "Some of these results are doubtful; see the notes after them.", "substrate": {"formula": "SrTiO3", "space_group": "Pm-3m", "lattice_lengths_A": [3.902, 3.902, 3.902], "face": "(100)", "cells_in_the_ending": 1, "outer_planes_before_relaxing": "TiO₂, SrO at 2.0 Å", "hse06_gap_eV": 3.34, "r2scan_rvv10_gap_without_spin_orbit_coupling_eV": 2.27, "spin_orbit_coupling_included": true, "bare_ionisation_energy_eV": 7.17, "bare_electron_affinity_eV": 3.83}, "film": {"formula": "V3B4", "space_group": "Immm", "lattice_lengths_A": [2.967, 3.022, 13.148], "face": "(001)", "cells_in_the_ending": 1, "outer_planes_before_relaxing": "V, B at 0.7 Å, B at 1.6 Å, V at 2.5 Å", "note": "The lattice lengths are the unstrained crystal's, and the bare levels the strained film's.", "bare_work_function_eV": 3.9}, "fit": "8 cells of V₃B₄(001) on 5 of SrTiO₃(100), with [1-10] along [012], in 76.1 Å² and 237 atoms; the film is strained by +4.0% and +2.1% in the plane and −0.9% along its normal", "values": {"electron_barrier_eV": 0.25, "hole_barrier_eV": 3.09, "work_of_separation_J_per_m2": 2.61, "shortest_distance_across_A": 1.87, "interface_dipole_eV": -0.18}, "standard_errors": {"electron_barrier_eV": 0.2, "hole_barrier_eV": 0.2, "interface_dipole_eV": 0.2}, "definitions": {"electron_barrier_eV": "The substrate's conduction edge less the Fermi level.", "hole_barrier_eV": "The Fermi level less the substrate's valence edge.", "work_of_separation_J_per_m2": "The energy to part the interface into two relaxed slabs, with the film still strained.", "shortest_distance_across_A": "The shortest distance between an atom of the substrate and one of the film.", "interface_dipole_eV": "How far joining raises the film's levels against the substrate's, from where a common vacuum level puts them.", "standard_errors": "Rough allowances for tied endings, a field in a slab, charge in r²SCAN's bands or a semimetal's gap on the k-mesh. They aren't statistical, and leave out the method's own error."}, "search": ["the learned potential PET-MAD, with D3's dispersion, relaxed 32 placings of 2 pairs of endings, and has a work of separation of 2.81 J/m² for this one", "SrTiO₃ ends, before relaxing and in one cell of its face, in TiO₂, SrO at 2.0 Å", "V₃B₄ ends, before relaxing and in one cell of its face, in V, B at 0.7 Å, B at 1.6 Å, V at 2.5 Å"], "other_endings": ["in the same DFT with SrTiO₃ ending in SrO, TiO₂ at 2.0 Å, which ranks 1.32 J/m² behind: electron barrier 0.15 eV, hole barrier 3.18 eV, dipole +2.50 eV and work of separation 1.29 J/m² (its joined cell's furthest atom, of O, moved 0.95 Å; less sure, for charge in r²SCAN's own bands)"], "bonding": "shortest distance across 1.87 Å (V–O, the film's atom first); contacts within 1.17 times their covalent radii and 0.7 Å of both atoms' shortest: V–O 14.4 per nm² at 1.87–2.36 Å, V–Ti 9.2 per nm² at 2.42–2.77 Å, B–Ti 2.6 per nm² at 2.57–2.66 Å", "structure": {"cell_A": [[3.902, 7.804, 0.0], [-7.804, 3.902, 0.0], [0.0, 0.0, 44.8]], "symbols": "Sr O Ti O O Sr O Ti O O Sr O Ti O O Sr O Ti O O Sr O Ti O O Sr O Ti O O Sr O Ti O O Sr O Ti O O Sr O Ti O O Sr O Ti O O Sr O Ti O O Sr O Ti O O Sr O Ti O O Sr O Ti O O Sr O Ti O O Sr O Ti O O Sr O Ti O O Sr O Ti O O Sr O Ti O O Sr O Ti O O Sr O Ti O O Sr O Ti O O Sr O Ti O O Sr O Ti O O Sr O Ti O O V B B V B B V V B B V B B V V B B V B B V V B B V B B V V B B V B B V V B B V B B V V B B V B B V V B B V B B V V B B V B B V V B B V B B V V B B V B B V V B B V B B V V B B V B B V V B B V B B V V B B V B B V V B B V B B V", "substrate_atoms": 125, "positions_from_the_learned_potential_A": [[-3.9, 3.9, 7.22], [-1.95, 5.85, 7.01], [-1.95, 5.85, 8.91], [-3.9, 5.85, 8.96], [-1.95, 3.9, 8.95], [-3.9, 3.9, 10.96], [-1.95, 5.85, 10.92], [-1.95, 5.85, 12.86], [-3.9, 5.85, 12.86], [-1.95, 3.9, 12.86], [-3.9, 3.9, 14.81], [-1.95, 5.85, 14.81], [-1.95, 5.85, 16.76], [-3.9, 5.85, 16.76], [-1.95, 3.9, 16.76], [-3.9, 3.9, 18.71], [-1.95, 5.85, 18.71], [-1.96, 5.85, 20.62], [-3.89, 5.84, 20.77], [-1.95, 3.91, 20.67], [-3.94, 3.79, 22.46], [-1.62, 5.91, 22.6], [-2.26, 5.83, 24.37], [-3.94, 5.78, 23.93], [-1.85, 3.96, 24.53], [-3.9, 7.81, 7.22], [-1.95, 9.75, 7.01], [-1.95, 9.76, 8.91], [-3.9, 9.75, 8.96], [-1.95, 7.8, 8.95], [-3.9, 7.8, 10.96], [-1.95, 9.75, 10.92], [-1.95, 9.76, 12.86], [-3.9, 9.76, 12.86], [-1.95, 7.8, 12.86], [-3.9, 7.8, 14.81], [-1.95, 9.76, 14.81], [-1.95, 9.76, 16.76], [-3.9, 9.76, 16.76], [-1.95, 7.8, 16.76], [-3.9, 7.8, 18.71], [-1.95, 9.76, 18.71], [-1.97, 9.73, 20.64], [-3.9, 9.77, 20.69], [-1.97, 7.79, 20.62], [-3.97, 7.86, 22.57], [-1.89, 9.66, 22.64], [-1.9, 9.63, 24.67], [-3.82, 10.09, 24.62], [-2.04, 7.71, 24.62], [-7.8, 3.9, 7.22], [-5.86, 5.85, 7.01], [-5.85, 5.85, 8.91], [-0.0, 1.95, 8.96], [-5.85, 3.9, 8.95], [-7.8, 3.9, 10.96], [-5.85, 5.85, 10.92], [-5.85, 5.85, 12.86], [0.0, 1.95, 12.86], [-5.85, 3.9, 12.86], [0.0, 0.0, 14.81], [-5.85, 5.85, 14.81], [-5.85, 5.85, 16.76], [0.0, 1.95, 16.76], [-5.85, 3.9, 16.76], [0.0, 0.0, 18.71], [-5.85, 5.85, 18.71], [-5.88, 5.87, 20.64], [-0.02, 1.94, 20.59], [-5.85, 3.9, 20.71], [-7.8, 3.92, 22.48], [-6.12, 5.93, 22.6], [-5.92, 5.59, 24.5], [-0.08, 1.57, 24.65], [-5.45, 3.81, 24.54], [0.0, 3.9, 7.22], [1.95, 5.85, 7.01], [1.95, 5.85, 8.91], [-0.0, 5.85, 8.96], [-5.85, 7.8, 8.95], [0.0, 3.9, 10.96], [1.95, 5.85, 10.92], [1.95, 5.85, 12.86], [0.0, 5.85, 12.86], [1.95, 3.9, 12.86], [0.0, 3.9, 14.81], [1.95, 5.85, 14.81], [1.95, 5.85, 16.76], [0.0, 5.85, 16.76], [1.95, 3.9, 16.76], [0.0, 3.9, 18.71], [1.95, 5.85, 18.71], [1.93, 5.85, 20.6], [0.03, 5.86, 20.59], [-5.83, 7.8, 20.65], [0.02, 3.96, 22.64], [1.94, 5.76, 22.67], [2.01, 6.19, 24.53], [0.32, 5.34, 25.0], [-5.61, 7.46, 25.08], [0.0, 7.81, 7.22], [-1.95, 1.95, 7.01], [-1.95, 1.95, 8.91], [-0.0, 9.75, 8.96], [1.95, 7.8, 8.95], [0.0, 7.8, 10.96], [-1.95, 1.95, 10.92], [-1.95, 1.95, 12.86], [-3.9, 1.95, 12.86], [1.95, 7.8, 12.86], [0.0, 7.8, 14.81], [-1.95, 1.95, 14.81], [-1.95, 1.95, 16.76], [-3.9, 1.95, 16.76], [1.95, 7.8, 16.76], [0.0, 7.8, 18.71], [-1.95, 1.95, 18.71], [-1.94, 1.97, 20.64], [0.0, 9.73, 20.63], [1.97, 7.79, 20.71], [-0.02, 7.84, 22.45], [-1.97, 1.99, 22.63], [-1.95, 2.08, 24.62], [-3.87, 2.02, 24.96], [1.4, 7.89, 24.54], [-4.31, 8.36, 37.79], [-5.28, 6.4, 37.29], [-5.77, 7.87, 36.34], [-3.82, 6.9, 35.45], [-5.77, 7.87, 34.62], [-5.28, 6.41, 33.7], [-3.33, 5.43, 33.04], [-2.36, 7.38, 31.4], [-3.32, 5.43, 30.75], [-3.8, 6.89, 29.85], [-5.77, 7.86, 29.05], [-3.75, 6.89, 28.13], [-3.29, 5.46, 27.13], [-5.31, 6.53, 26.71], [-6.26, 4.46, 37.79], [-3.33, 10.31, 37.29], [-7.72, 3.97, 36.34], [-5.77, 2.99, 35.45], [-7.72, 3.97, 34.62], [-3.33, 10.31, 33.7], [-1.38, 9.34, 33.04], [-4.31, 3.48, 31.4], [-1.37, 9.34, 30.75], [-5.76, 3.0, 29.82], [-7.73, 3.96, 28.99], [-5.78, 3.01, 28.08], [-1.44, 9.37, 27.19], [-3.45, 10.28, 26.59], [-3.33, 5.43, 37.79], [-4.31, 3.48, 37.29], [-4.8, 4.94, 36.34], [-2.84, 3.97, 35.45], [-4.8, 4.94, 34.62], [-4.31, 3.48, 33.7], [-2.36, 2.51, 33.04], [-1.38, 4.46, 31.4], [-2.36, 2.51, 30.74], [-2.85, 3.97, 29.79], [-4.78, 4.95, 28.97], [-2.85, 3.98, 28.01], [-2.29, 2.52, 27.17], [-4.41, 3.46, 26.4], [-0.41, 6.41, 37.79], [-1.38, 4.45, 37.29], [-1.87, 5.92, 36.34], [0.08, 4.94, 35.45], [-1.87, 5.92, 34.62], [-1.38, 4.46, 33.7], [0.57, 3.48, 33.04], [1.55, 5.43, 31.4], [0.56, 3.48, 30.77], [0.08, 4.94, 29.86], [-1.86, 5.91, 28.96], [0.06, 4.94, 28.15], [0.51, 3.41, 27.36], [-1.23, 4.48, 26.44], [-1.38, 9.33, 37.79], [-2.36, 7.38, 37.29], [-2.85, 8.85, 36.34], [-0.89, 7.87, 35.45], [-2.84, 8.85, 34.62], [-2.36, 7.38, 33.7], [-0.41, 6.41, 33.04], [0.57, 8.36, 31.4], [-0.41, 6.41, 30.76], [-0.88, 7.89, 29.83], [-2.82, 8.87, 28.99], [-0.86, 7.91, 28.09], [-0.41, 6.43, 27.28], [-2.31, 7.44, 26.59], [-2.36, 2.51, 37.79], [0.57, 8.36, 37.29], [-3.82, 2.02, 36.34], [-1.87, 1.04, 35.45], [-3.82, 2.02, 34.62], [0.57, 8.36, 33.7], [2.52, 7.38, 33.04], [-0.4, 1.53, 31.4], [2.51, 7.39, 30.76], [-1.88, 1.04, 29.82], [-3.81, 2.04, 28.94], [-1.88, 1.04, 28.08], [2.48, 7.35, 27.22], [0.6, 8.43, 26.44], [0.57, 3.48, 37.79], [-0.41, 1.53, 37.29], [-0.9, 2.99, 36.34], [-6.75, 5.92, 35.45], [-0.89, 2.99, 34.62], [-0.41, 1.53, 33.7], [-6.26, 4.46, 33.04], [-5.28, 6.41, 31.4], [-6.25, 4.45, 30.76], [-6.75, 5.91, 29.87], [-0.92, 2.99, 28.98], [-6.74, 5.88, 28.18], [-6.26, 4.47, 27.22], [-0.34, 1.51, 26.61], [2.52, 7.38, 37.79], [1.54, 5.43, 37.29], [1.06, 6.9, 36.34], [-4.8, 9.82, 35.45], [1.06, 6.9, 34.62], [1.55, 5.43, 33.7], [-4.31, 8.36, 33.04], [-3.33, 10.31, 31.4], [-4.3, 8.36, 30.77], [-4.8, 9.82, 29.86], [1.05, 6.89, 28.98], [-4.84, 9.82, 28.14], [-4.26, 8.38, 27.33], [1.5, 5.16, 26.61]], "relaxed_positions_A": [[-3.9, 3.9, 7.22], [-1.95, 5.85, 7.01], [-1.95, 5.85, 8.91], [-3.9, 5.85, 8.96], [-1.95, 3.9, 8.95], [-3.9, 3.9, 10.96], [-1.95, 5.85, 10.92], [-1.95, 5.85, 12.86], [-3.9, 5.85, 12.86], [-1.95, 3.9, 12.86], [-3.9, 3.9, 14.81], [-1.95, 5.85, 14.81], [-1.95, 5.85, 16.76], [-3.9, 5.85, 16.76], [-1.95, 3.9, 16.76], [-3.9, 3.9, 18.71], [-1.95, 5.85, 18.71], [-1.95, 5.85, 20.64], [-3.89, 5.84, 20.78], [-1.95, 3.92, 20.67], [-3.95, 3.75, 22.47], [-1.58, 5.92, 22.6], [-2.26, 5.84, 24.35], [-3.91, 5.73, 23.83], [-1.85, 3.99, 24.6], [-3.9, 7.81, 7.22], [-1.95, 9.75, 7.01], [-1.95, 9.76, 8.91], [-3.9, 9.75, 8.96], [-1.95, 7.8, 8.95], [-3.9, 7.8, 10.96], [-1.95, 9.75, 10.92], [-1.95, 9.76, 12.86], [-3.9, 9.76, 12.86], [-1.95, 7.8, 12.86], [-3.9, 7.8, 14.81], [-1.95, 9.76, 14.81], [-1.95, 9.76, 16.76], [-3.9, 9.76, 16.76], [-1.95, 7.8, 16.76], [-3.9, 7.8, 18.71], [-1.95, 9.76, 18.71], [-1.97, 9.72, 20.67], [-3.9, 9.76, 20.68], [-1.98, 7.79, 20.63], [-3.97, 7.89, 22.61], [-1.9, 9.66, 22.64], [-1.89, 9.65, 24.72], [-3.81, 10.13, 24.64], [-2.11, 7.71, 24.67], [-7.8, 3.9, 7.22], [-5.86, 5.85, 7.01], [-5.85, 5.85, 8.91], [-0.0, 1.95, 8.96], [-5.85, 3.9, 8.95], [-7.8, 3.9, 10.96], [-5.85, 5.85, 10.92], [-5.85, 5.85, 12.86], [0.0, 1.95, 12.86], [-5.85, 3.9, 12.86], [0.0, 0.0, 14.81], [-5.85, 5.85, 14.81], [-5.85, 5.85, 16.76], [0.0, 1.95, 16.76], [-5.85, 3.9, 16.76], [0.0, 0.0, 18.71], [-5.85, 5.85, 18.71], [-5.87, 5.86, 20.65], [-0.02, 1.94, 20.57], [-5.85, 3.9, 20.69], [-7.83, 3.91, 22.48], [-6.16, 5.87, 22.59], [-5.93, 5.58, 24.46], [-0.07, 1.63, 24.66], [-5.41, 3.82, 24.58], [0.0, 3.9, 7.22], [1.95, 5.85, 7.01], [1.95, 5.85, 8.91], [-0.0, 5.85, 8.96], [-5.85, 7.8, 8.95], [0.0, 3.9, 10.96], [1.95, 5.85, 10.92], [1.95, 5.85, 12.86], [0.0, 5.85, 12.86], [1.95, 3.9, 12.86], [0.0, 3.9, 14.81], [1.95, 5.85, 14.81], [1.95, 5.85, 16.76], [0.0, 5.85, 16.76], [1.95, 3.9, 16.76], [0.0, 3.9, 18.71], [1.95, 5.85, 18.71], [1.93, 5.85, 20.63], [0.03, 5.86, 20.58], [-5.84, 7.8, 20.67], [0.04, 3.96, 22.7], [1.95, 5.79, 22.68], [2.06, 6.23, 24.57], [0.43, 5.31, 25.04], [-5.44, 7.32, 24.98], [0.0, 7.81, 7.22], [-1.95, 1.95, 7.01], [-1.95, 1.95, 8.91], [-0.0, 9.75, 8.96], [1.95, 7.8, 8.95], [0.0, 7.8, 10.96], [-1.95, 1.95, 10.92], [-1.95, 1.95, 12.86], [-3.9, 1.95, 12.86], [1.95, 7.8, 12.86], [0.0, 7.8, 14.81], [-1.95, 1.95, 14.81], [-1.95, 1.95, 16.76], [-3.9, 1.95, 16.76], [1.95, 7.8, 16.76], [0.0, 7.8, 18.71], [-1.95, 1.95, 18.71], [-1.93, 1.97, 20.66], [0.0, 9.73, 20.63], [1.96, 7.8, 20.71], [-0.0, 7.85, 22.47], [-1.95, 2.01, 22.63], [-1.97, 2.09, 24.65], [-3.87, 2.03, 24.98], [1.4, 7.91, 24.53], [-4.34, 8.43, 37.86], [-5.31, 6.48, 37.37], [-5.8, 7.95, 36.42], [-3.85, 6.97, 35.53], [-5.8, 7.95, 34.69], [-5.31, 6.48, 33.77], [-3.36, 5.51, 33.12], [-2.38, 7.46, 31.47], [-3.35, 5.5, 30.81], [-3.83, 6.97, 29.91], [-5.79, 7.93, 29.1], [-3.81, 6.97, 28.17], [-3.35, 5.53, 27.18], [-5.33, 6.62, 26.71], [-6.29, 4.53, 37.86], [-3.36, 10.38, 37.37], [-7.75, 4.04, 36.42], [-5.8, 3.07, 35.53], [-7.75, 4.04, 34.69], [-3.36, 10.38, 33.77], [-1.41, 9.41, 33.12], [-4.33, 3.56, 31.47], [-1.4, 9.42, 30.82], [-5.78, 3.07, 29.89], [-7.75, 4.03, 29.06], [-5.8, 3.08, 28.13], [-1.46, 9.42, 27.24], [-3.46, 10.35, 26.64], [-3.36, 5.51, 37.86], [-4.34, 3.55, 37.37], [-4.82, 5.02, 36.42], [-2.87, 4.04, 35.53], [-4.82, 5.02, 34.69], [-4.33, 3.56, 33.77], [-2.38, 2.58, 33.12], [-1.41, 4.53, 31.47], [-2.39, 2.58, 30.8], [-2.88, 4.05, 29.86], [-4.81, 5.02, 29.04], [-2.88, 4.05, 28.05], [-2.32, 2.58, 27.24], [-4.45, 3.54, 26.45], [-0.43, 6.48, 37.86], [-1.41, 4.53, 37.37], [-1.9, 5.99, 36.42], [0.06, 5.02, 35.53], [-1.9, 5.99, 34.69], [-1.41, 4.53, 33.77], [0.54, 3.56, 33.12], [1.52, 5.51, 31.47], [0.54, 3.55, 30.84], [0.04, 5.02, 29.93], [-1.9, 5.98, 29.02], [0.03, 5.02, 28.24], [0.5, 3.5, 27.4], [-1.25, 4.54, 26.51], [-1.41, 9.41, 37.86], [-2.38, 7.45, 37.37], [-2.87, 8.92, 36.42], [-0.92, 7.94, 35.53], [-2.87, 8.92, 34.69], [-2.38, 7.46, 33.77], [-0.43, 6.48, 33.12], [0.54, 8.43, 31.47], [-0.44, 6.49, 30.82], [-0.91, 7.96, 29.89], [-2.85, 8.93, 29.06], [-0.89, 7.99, 28.15], [-0.46, 6.51, 27.33], [-2.34, 7.51, 26.63], [-2.39, 2.58, 37.86], [0.54, 8.43, 37.37], [-3.85, 2.09, 36.42], [-1.9, 1.12, 35.53], [-3.85, 2.09, 34.69], [0.54, 8.43, 33.77], [2.49, 7.46, 33.12], [-0.43, 1.61, 31.47], [2.49, 7.47, 30.83], [-1.91, 1.12, 29.89], [-3.85, 2.1, 29.01], [-1.9, 1.11, 28.14], [2.47, 7.44, 27.26], [0.62, 8.45, 26.52], [0.54, 3.55, 37.86], [-0.43, 1.6, 37.37], [-0.92, 3.07, 36.42], [-6.77, 5.99, 35.53], [-0.92, 3.07, 34.69], [-0.43, 1.6, 33.77], [-6.29, 4.53, 33.12], [-5.31, 6.48, 31.47], [-6.28, 4.52, 30.82], [-6.77, 5.98, 29.93], [-0.95, 3.07, 29.05], [-6.77, 5.96, 28.22], [-6.28, 4.54, 27.26], [-0.35, 1.59, 26.65], [2.49, 7.46, 37.86], [1.52, 5.5, 37.37], [1.03, 6.97, 36.42], [-4.82, 9.9, 35.53], [1.03, 6.97, 34.69], [1.52, 5.51, 33.77], [-4.33, 8.43, 33.12], [-3.36, 10.38, 31.47], [-4.33, 8.43, 30.83], [-4.82, 9.9, 29.92], [1.03, 6.97, 29.07], [-4.85, 9.91, 28.2], [-4.32, 8.47, 27.37], [1.39, 5.41, 26.75]], "largest_force_eV_per_A": 0.047}, "notes_on_the_results": {"known_limit": "The crystals have begun to react or mix, which the values include, where atoms have lost at least half of their shortest bonds to their own crystal and are bonded to the other: 2 O of SrTiO₃ (from Ti to V). Against measurements of liquid metals on crystals with a gap, this method's works of separation did worse than predicting no change. They are those of ideal, clean faces, and can be many times the measured ones, above all on diamond, SiC and nitrides.", "warnings": ["The Fermi level has reached r²SCAN's own conduction band, whose carriers hold it back, so the barriers are less sure. The edges are read just behind the relaxed atoms."]}, "run_times": ["structure search with the learned potential PET-MAD and D3 (237 atoms): 501 s on 16 vCPUs (AMD EPYC).", "r²SCAN+rVV10 potentials and edges of a bulk crystal in our DFT code (5 atoms): 4 s on 16 vCPUs (AMD EPYC).", "HSE06 band edges of a bulk crystal in our DFT code (5 atoms): 5 s on 16 vCPUs (Intel Xeon).", "r²SCAN+rVV10 relaxation of a slab in our DFT code, 5 runs (112 to 237 atoms): 54 to 2,039 s each on 16 vCPUs (AMD EPYC).", "r²SCAN+rVV10 single point of a slab in our DFT code, 2 runs (237 atoms): 357 to 385 s each on 60 vCPUs (AMD EPYC).", "r²SCAN+rVV10 single point of a slab in our DFT code, 3 runs (112 to 125 atoms): 66 to 137 s each on 16 vCPUs (AMD EPYC, Intel Xeon)."]}